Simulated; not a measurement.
{"title": "Ordered monolayers of R–PO(OH)₂ (R = phenyl) on bare Cu₂O(111)", "method": "Plane-wave PAW DFT in VASP 6.6.1, at 0 K with no vibrations. rev-vdW-DF2 relaxed the structures, and r²SCAN+rVV10, optB88-vdW and BEEF-vdW are single points on those. The three vdW-DFs use VASP's recommended PAW datasets at 500 eV, and r²SCAN+rVV10 harder ones at 600 eV. The single points have real-space projectors, a dipole correction and on a metal a finer mesh of k-points than the relaxations. Smearing is Gaussian, of 0.15 eV on a metal and otherwise 0.03, and energies are extrapolated to none. At each density, rigid molecules with extended chains were packed from random starts, the learned potential PET-MAD-S with D3 relaxed and varied the best of those, and DFT relaxed the lowest few. The free molecule is the lowest of up to four conformers, with its chain extended. A second search on the potential began from the lowest arrangements of the heads and their protons that it had found with ethyl tails.", "known_errors": "This kind of calculation missed our marks against measured monolayers, each of which was compared at its measured density, or else at the one with the lowest energy per molecule. For 33 layers the change of work function was off by 0.5 to 0.6 eV (69 to 87%, by the functional), mostly too negative, which is about as poor as guessing one value. Only 8 of those were measured from a clean face, and there rev-vdW-DF2 was off by 0.4 eV (56%). The tilts of 22 were off by 23° (109%), mostly too large. The thicknesses of 13 were off by 18%, and the densities of 18 by 19%, both mostly too small. The energies are unchecked. A second, harder search of 55 random layers found a packing over 0.1 eV lower for 3 of them, by up to 0.3 eV (16%). It moved their changes of work function, which depend strongly on the packing, by about 0.14 eV (12%) on average, and by up to 1.6 eV. Finer k-points moved 16 layers' energies by at most 0.02 eV (0.3% on average). The layer is a perfect crystal with at most three molecules in its cell, on a flat face. So small a cell can space the heads unevenly, which overstates a layer's crowding. A real layer has disordered chains, domains and pinholes, and may rebuild the face, as thiolates do on Cu, Ag and Au by binding adatoms. The search started from the stated form of the head, with acidic protons free to move, so another form may be lower. No barrier to forming the layer, or to its falling apart, was calculated. The energies leave out the entropy that a gas loses on binding, and any solvent, so they don't by themselves say which density forms. ", "face": {"name": "bare Cu₂O(111)", "made": "The slab was cut from the bulk crystal, with 4 trilayers, of which the lowest 2 are held. Its back is bare and relaxed. It keeps the lattice constants of r²SCAN+rVV10, and was relaxed again in each layer's own cell.", "reference": "In some cells the clean face takes another form, which in rev-vdW-DF2 lowers its energy by 0.13 eV per nm², and changes its work function by -0.13 eV. The energies and changes of work function all count from that form, whose gain per area and vacuum level are from runs in one such cell.", "caveat": "This is the stoichiometric face, whose singly bonded Cu have sunk sideways, 1.6 Å from their sites, and move easily. A face without them may be more stable, and wasn't tried."}, "molecule": {"formula": "C₆H₇O₃P", "smiles": "OP(=O)(O)c1ccccc1", "R": "phenyl"}, "equation": "R–PO(OH)₂ → RPO₃H* + H*", "notation": "* marks what is on the face, and a negative energy is downhill from the clean face and the gas. The H* is on one of the face's anions. A tilt is from the face's normal, and the thickness runs from the clean face's highest atom to each molecule's highest, both other than H, and is averaged over the cell's molecules. The change of work function is that of the vacuum level over the face, against that under the slab. It leaves out band bending.", "layers": [{"molecules_per_nm²": 4.84, "area_per_molecule_Å²": 20.7, "molecules_in_the_cell": 3, "k_points": "2×3", "energy_of_the_equation_per_molecule_eV": {"rev-vdW-DF2": -2.18, "r²SCAN+rVV10": -2.43, "optB88-vdW": -2.46, "BEEF-vdW": -1.6}, "energy_per_area_in_rev-vdW-DF2_eV_per_nm²": -10.6, "change_of_work_function_eV": {"rev-vdW-DF2": -1.51, "r²SCAN+rVV10": -1.52, "optB88-vdW": -1.5, "BEEF-vdW": -1.36}, "tilt_of_each_tail_degrees": [15, 12, 17], "thickness_Å": 6.9, "each_molecule's_bonds_to_the_face_Å": ["none", "O–Cu 1.87", "O–Cu 1.91"], "packings_relaxed_with_the_potential": 480, "DFT's_other_packings_above_it_eV_per_molecule": [0.01, 0.07, 0.08], "notes_on_the_results": {"doubts": ["Not every molecule has a bond to the face, going by distances.", "Protons moved as it relaxed. In each cell the molecules have given 2 to the face, where by the equation they give 3. The values are of the relaxed structure.", "One of the face's Cu has moved by 0.9 Å under the layer, and the values include that change of the face."]}}, {"molecules_per_nm²": 3.23, "area_per_molecule_Å²": 31.0, "molecules_in_the_cell": 1, "k_points": "3×3", "energy_of_the_equation_per_molecule_eV": {"rev-vdW-DF2": -2.42, "r²SCAN+rVV10": -2.62, "optB88-vdW": -2.67, "BEEF-vdW": -2.16}, "energy_per_area_in_rev-vdW-DF2_eV_per_nm²": -7.8, "change_of_work_function_eV": {"rev-vdW-DF2": -0.91, "r²SCAN+rVV10": -0.91, "optB88-vdW": -0.91, "BEEF-vdW": -0.78}, "tilt_of_each_tail_degrees": [38], "thickness_Å": 6.0, "each_molecule's_bonds_to_the_face_Å": ["O–Cu 1.85"], "packings_relaxed_with_the_potential": 224, "DFT's_other_packings_above_it_eV_per_molecule": [0.1, 0.27], "notes_on_the_results": {"doubts": ["One of the face's Cu has moved by 1.6 Å under the layer, and the values include that change of the face."]}}], "between_the_densities": {"molecules_per_nm²_with_the_lowest_energy_per_molecule": {"rev-vdW-DF2": 3.23, "r²SCAN+rVV10": 3.23, "optB88-vdW": 3.23, "BEEF-vdW": 3.23}, "one_density_is_within_0.05_eV_of_the_lowest_in_every_method": true, "energy_of_each_added_molecule_eV": {"from 3.23 to 4.84 per nm²": {"rev-vdW-DF2": -1.7, "r²SCAN+rVV10": -2.0, "optB88-vdW": -2.0, "BEEF-vdW": -0.5}}, "note": "An added molecule's energy is a small difference between two layers, which magnifies their errors several times."}, "structure_of_one_layer": {"molecules_per_nm²": 3.23, "cell_Å": [[2.991, -5.181, 0.0], [2.991, 5.181, 0.0], [0.0, 0.0, 36.0]], "atoms_Å": ["O 3.50 1.74 1.00 held", "Cu 0.98 -0.50 2.22 held", "Cu 2.12 2.66 1.72 held", "Cu 1.95 -2.58 1.63 held", "Cu 3.38 0.08 1.69 held", "O 3.50 -1.71 2.11 held", "O 2.84 -4.79 3.47 held", "Cu 3.04 -1.50 3.91 held", "Cu 4.33 1.22 4.16 held", "Cu 1.33 1.23 4.21 held", "Cu 2.77 3.87 4.25 held", "O 2.84 2.11 4.84 held", "O 2.77 -1.35 5.78", "Cu 2.81 2.08 6.67", "Cu 1.29 -0.49 6.54", "Cu 4.26 -0.50 6.55", "Cu 2.78 -3.06 6.56", "O 5.76 0.38 7.25", "O 2.80 2.10 8.51", "Cu 2.81 5.64 9.11", "Cu 4.25 -2.16 8.95", "Cu 4.34 3.01 8.96", "Cu 2.80 0.36 9.11", "O 2.80 -1.35 9.80", "O -0.01 0.45 10.95", "P -0.39 1.34 12.14", "O -1.98 1.21 12.40", "O -0.11 2.83 12.05", "C 0.44 0.64 13.56", "C 0.51 -0.75 13.71", "C 1.15 -1.31 14.81", "C 1.74 -0.48 15.77", "C 1.69 0.91 15.62", "C 1.04 1.47 14.52", "H -0.18 3.48 10.83", "H 0.08 -1.41 12.94", "H 1.21 -2.40 14.91", "H 2.26 -0.92 16.63", "H 2.16 1.56 16.36", "H 1.00 2.56 14.39", "H 3.67 0.28 12.42"]}, "run_times": ["rev-vdW-DF2 relaxation of a molecule in VASP, with the learned potential PET-MAD-S choosing the steps, 2 runs (17 atoms): 363 to 450 s each on 32 vCPUs (AMD EPYC, Intel Xeon).", "single points of a molecule in VASP, in rev-vdW-DF2, optB88-vdW, BEEF-vdW (17 atoms): 207 s on 32 vCPUs (Intel Xeon).", "single points of a molecule in VASP, in r²SCAN+rVV10 (17 atoms): 248 s on 32 vCPUs (AMD EPYC).", "search over packings with the learned potential PET-MAD-S and D3, 11 runs (87 to 99 atoms): 819 to 2,077 s each on 32 vCPUs (AMD EPYC, Intel Xeon).", "rev-vdW-DF2 relaxation in VASP, with the learned potential PET-MAD-S choosing the steps, 4 runs (99 atoms): 1,036 to 11,688 s each on 32 vCPUs (AMD EPYC, Intel Xeon).", "rev-vdW-DF2 relaxation in VASP, with the learned potential PET-MAD-S choosing the steps, 7 runs (24 to 48 atoms): 907 to 4,913 s each on 16 vCPUs (AMD EPYC).", "single points in VASP, in rev-vdW-DF2, optB88-vdW, BEEF-vdW (99 atoms): 1,149 s on 32 vCPUs (AMD EPYC).", "single points in VASP, in r²SCAN+rVV10, 4 runs (24 to 99 atoms): 270 to 1,123 s each on 32 vCPUs (AMD EPYC).", "single points in VASP, in rev-vdW-DF2, with spin (99 atoms): 747 s on 32 vCPUs (AMD EPYC).", "single points in VASP, in rev-vdW-DF2, optB88-vdW, BEEF-vdW, 3 runs (24 to 48 atoms): 670 to 1,446 s each on 16 vCPUs (AMD EPYC).", "search over packings with the learned potential PET-MAD-S and D3, 11 runs (37 to 41 atoms): 210 to 342 s each on 16 vCPUs (AMD EPYC, Intel Xeon).", "single points in VASP, in rev-vdW-DF2, with spin (41 atoms): 519 s on 16 vCPUs (AMD EPYC)."]}